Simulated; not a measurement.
{"property": "how strain changes a point defect's energies", "host": "β-Si3N4", "formula": "Si3N4", "defect": "Mg on a site of Si paired with O on a site of N", "symbol": "Mg_Si–O_N", "method": "Plane-wave PAW DFT, in a supercell of 168 sites with one k-point away from Γ, Gaussian smearing of 0.01 eV and no symmetry, at 0 K and without vibrations, dispersion or spin–orbit coupling. Each charge starts from its own lowest site, structure and spin, which a search of many sites, rebonded shapes and random moves had found in r²SCAN and HSE06, without strain and with an older build. HSE06 relaxed the atoms to 0.005 eV/Å without strain, and to 0.01 at each strain of the series. DD-r²SCAN and r²SCAN each moved the atoms again, without strain. Each method has its own lattice and elastic constants, and its cutoff's middle is 510 eV in HSE06, 570 eV in DD-r²SCAN and 570 eV in r²SCAN. DD-r²SCAN is a dielectric-dependent global hybrid on r²SCAN, whose 24.8% of exact exchange is the inverse of r²SCAN's optical permittivity. Each relaxed cell was searched for lower electronic states, with an open shell's net spin held. A strained one starts from the unstrained structure and magnetic order, so another form may come lower under strain. Dipoles come from the stress less the perfect supercell's, averaged over the defect's own symmetry. Charged formation energies have Kumagai and Oba's correction, with r²SCAN's static permittivity and its slope in the strain. Their dipoles take the band edge's own slope, in place of the program's estimated offset.", "known_error": "Against measurements, and as a share of their mean size, HSE06 missed the volumes of 12 dopants in Si, Ge, GaAs and diamond by 20% on average, the pressure shifts of 16 levels in Si, Ge, GaAs and InP by 19%, and the traceless dipoles of 6 defects in Si and diamond by 26%, with every clear sign right. Most of those levels' shifts are largely the band's own. No other host was checked, and so no oxide or nitride.", "definitions": "Strain and stress are positive in tension. The conventional cell's a lies along x and its b in the plane of x and y, and tensors are listed as xx, yy, zz, yz, xz and xy. The elastic dipole is minus the formation energy's slope in the strain, with the atoms' chemical potentials fixed. The relaxation volume is that energy's slope in the pressure, where 1 Å³ is 6.24 meV/GPa. It's the crystal's change of volume at a fixed number of sites. An atom's listed neighbours are only its nearest, and may leave out bonds that are over about a tenth longer. A charged defect's values depend on where its electrons go, and have the Fermi level tied to the valence band's top unless they name the conduction band. Where a strain splits either edge, dipoles and slopes take its mean, while the series takes the highest valence state and the lowest conduction one. Under biaxial strain the crystal is a film on the named plane with a free face, and under uniaxial stress a bar along the named direction with free sides, both by linear elasticity. Slopes are for the printed orientation under each equivalent plane or direction. The series takes at each sign the one that lowers the energy most, as if the defect could turn. Each charge is oriented and turned by itself, so the difference of two charges' printed slopes needn't be a level's. The values hold only for the printed form and its copies under the host's symmetry. Any form on an unlike site or along an unlike bond wasn't strained, though it can lie close in energy and have slopes of the other sign.", "notes": ["By the search it can also take the charge -3, at which it wasn't strained.", "All the methods share a supercell and k-point that needn't have the host's symmetry. Where an unpaired electron has nearly equal orbitals to choose from, that can pick one or turn the dipole."], "host_crystal": {"space_group": "P6_3/m", "a_b_c_Å": {"HSE06": [7.598, 7.598, 2.903], "DD-r²SCAN": [7.566, 7.566, 2.892], "r²SCAN": [7.605, 7.605, 2.906]}, "volume_per_atom_Å3": {"HSE06": 10.36, "DD-r²SCAN": 10.24, "r²SCAN": 10.4}, "bulk_modulus_GPa": {"HSE06": 257, "DD-r²SCAN": 269, "r²SCAN": 254}, "elastic_constants_in_HSE06_GPa": {"C11": 439, "C12": 199, "C13": 116, "C33": 571, "C44": 109, "C66": 120}, "band_gap_eV": {"HSE06": 5.78, "DD-r²SCAN": 7.01, "r²SCAN": 4.99}, "gap_under_pressure_meV_per_GPa": {"HSE06": 13.8, "DD-r²SCAN": 14.1, "r²SCAN": 14.4}, "dipole_to_add_per_unit_charge_for_the_conduction_band_in_HSE06_eV": [-4.3, -4.3, 21.1, 0.0, 0.0, 0.0]}, "states": [{"charge": 1, "net_spin_μB": 2, "structure_in_HSE06": {"point_group_within_0.04_Å": "1", "in_words": "One O has 2 Si at 1.68 to 1.71 Å and 1 Mg at 1.94 Å, and lies 0.27 Å from a site of N, which in the perfect crystal has 3 neighbours at a mean 1.73 Å. One Mg has 3 N at 1.90 to 2.01 Å and 1 O at 1.94 Å, and lies on a site of Si, which in the perfect crystal has 4 neighbours at a mean 1.73 Å. The largest moments, in μB, are 0.62 on N and 0.62 on N.", "nearest_atoms_Å": ["Mg 0.06 -0.48 0.84", "O -0.06 0.48 -0.84", "Si -0.03 -0.58 -2.13", "Si -0.23 2.17 -0.65", "N -0.05 0.47 2.48", "N 1.53 -1.78 0.84", "N -1.54 -1.70 0.84"]}, "Bader_charges_and_volumes_in_HSE06": "O -1.72 e and 14.3 Å³; Mg +1.71 e and 4.8 Å³; the perfect host's N -2.39 e and 15.7 Å³; the perfect host's Si +3.19 e and 3.2 Å³", "elastic_dipole_eV": {"HSE06": [12.4, 16.4, 11.7, -1.4, 0.4, -3.3], "DD-r²SCAN": [12.5, 17.0, 12.6, -1.4, 0.5, -3.6], "r²SCAN": [13.6, 13.6, 10.1, -1.1, 0.3, -1.4]}, "relaxation_volume_Å3": {"HSE06": 8.5, "DD-r²SCAN": 8.4, "r²SCAN": 7.9}, "relaxation_volume_with_the_Fermi_level_at_the_conduction_band_Å3": {"HSE06": 10.7, "DD-r²SCAN": 10.7, "r²SCAN": 10.2}, "slopes_of_the_formation_energy": {"meV_per_%_of_biaxial_strain": {"(0 0 1)": {"HSE06": -240, "DD-r²SCAN": -244, "r²SCAN": -231}}, "meV_per_%_of_strain_under_uniaxial_stress": {"[1 0 0]": {"HSE06": -41, "DD-r²SCAN": -38, "r²SCAN": -67}, "[1 1 0]": {"HSE06": -43, "DD-r²SCAN": -42, "r²SCAN": -49}, "[0 1 0]": {"HSE06": -124, "DD-r²SCAN": -131, "r²SCAN": -84}}}}, {"charge": 0, "net_spin_μB": 1, "structure_in_HSE06": {"point_group_within_0.04_Å": "1", "in_words": "One O has 2 Si at 1.67 to 1.70 Å and 1 Mg at 1.95 Å, and lies 0.28 Å from a site of N, which in the perfect crystal has 3 neighbours at a mean 1.73 Å. One Mg has 3 N at 1.91 to 1.99 Å and 1 O at 1.95 Å, and lies on a site of Si, which in the perfect crystal has 4 neighbours at a mean 1.73 Å. The largest moments, in μB, are 0.63 on N.", "nearest_atoms_Å": ["Mg 0.00 -0.49 0.84", "O 0.00 0.49 -0.84", "Si -0.01 -0.58 -2.12", "Si -0.20 2.17 -0.65", "N 0.05 0.48 2.48", "N -1.50 -1.68 0.83", "N 1.55 -1.75 0.83"]}, "Bader_charges_and_volumes_in_HSE06": "O -1.72 e and 14.2 Å³; Mg +1.71 e and 4.7 Å³", "elastic_dipole_eV": {"HSE06": [13.1, 13.7, 10.9, -1.2, 0.7, -1.0], "DD-r²SCAN": [13.3, 13.9, 11.4, -1.2, 0.7, -1.0], "r²SCAN": [13.1, 13.4, 10.4, -1.1, 0.7, -1.1]}, "relaxation_volume_Å3": {"HSE06": 7.9, "DD-r²SCAN": 7.7, "r²SCAN": 7.8}, "slopes_of_the_formation_energy": {"meV_per_%_of_biaxial_strain": {"(0 0 1)": {"HSE06": -224, "DD-r²SCAN": -226, "r²SCAN": -223}}, "meV_per_%_of_strain_under_uniaxial_stress": {"[1 0 0]": {"HSE06": -60, "DD-r²SCAN": -61, "r²SCAN": -62}, "[1 1 0]": {"HSE06": -54, "DD-r²SCAN": -55, "r²SCAN": -52}, "[0 1 0]": {"HSE06": -79, "DD-r²SCAN": -80, "r²SCAN": -79}}}}, {"charge": -1, "net_spin_μB": 0, "structure_in_HSE06": {"point_group_within_0.1_Å": "m", "in_words": "One Mg has 3 N at 1.93 Å and 1 O at 1.98 Å, and lies on a site of Si, which in the perfect crystal has 4 neighbours at a mean 1.73 Å. One O has 2 Si at 1.68 Å and 1 Mg at 1.98 Å, and lies 0.25 Å from a site of N, which in the perfect crystal has 3 neighbours at a mean 1.73 Å.", "nearest_atoms_Å": ["Mg -0.76 0.63 0.00", "O 0.76 -0.63 0.00", "Si 0.40 -2.27 0.00", "Si 2.24 0.17 0.00", "N -0.76 1.62 -1.65", "N -2.28 -0.57 0.00", "N -0.76 1.62 1.65"]}, "Bader_charges_and_volumes_in_HSE06": "Mg +1.71 e and 4.7 Å³; O -1.72 e and 13.0 Å³", "elastic_dipole_eV": {"HSE06": [7.2, 12.8, 16.3, 0.0, 0.0, -2.0], "DD-r²SCAN": [7.2, 13.1, 16.6, 0.0, 0.0, -2.0], "r²SCAN": [7.2, 12.8, 16.0, 0.0, 0.0, -2.0]}, "relaxation_volume_Å3": {"HSE06": 7.5, "DD-r²SCAN": 7.2, "r²SCAN": 7.5}, "relaxation_volume_with_the_Fermi_level_at_the_conduction_band_Å3": {"HSE06": 5.3, "DD-r²SCAN": 5.0, "r²SCAN": 5.2}, "slopes_of_the_formation_energy": {"meV_per_%_of_biaxial_strain": {"(0 0 1)": {"HSE06": -134, "DD-r²SCAN": -137, "r²SCAN": -137}}, "meV_per_%_of_strain_under_uniaxial_stress": {"[1 0 0]": {"HSE06": 1, "DD-r²SCAN": 2, "r²SCAN": 0}, "[1 1 0]": {"HSE06": -34, "DD-r²SCAN": -35, "r²SCAN": -35}, "[0 1 0]": {"HSE06": -83, "DD-r²SCAN": -86, "r²SCAN": -84}}}}], "levels": [{"transition": "(+1/0)", "notes": ["In r²SCAN it lies outside the gap."], "above_the_valence_band_eV": {"HSE06": 0.03, "DD-r²SCAN": 0.57, "r²SCAN": -0.16}, "growth_of_its_distance_from_the_valence_band_meV_per_GPa": {"HSE06": -4, "DD-r²SCAN": -4, "r²SCAN": -1}, "growth_of_its_distance_from_the_conduction_band_meV_per_GPa": {"HSE06": 18, "DD-r²SCAN": 18, "r²SCAN": 15}}, {"transition": "(0/-1)", "notes": ["These charges' lowest forms are different centres, on unlike sites, along unlike axes or with their parts exchanged. So this level and its shifts hold only if the defect can move from one to the other."], "above_the_valence_band_eV": {"HSE06": 0.54, "DD-r²SCAN": 1.11, "r²SCAN": 0.05}, "growth_of_its_distance_from_the_valence_band_meV_per_GPa": {"HSE06": -3, "DD-r²SCAN": -3, "r²SCAN": -2}, "growth_of_its_distance_from_the_conduction_band_meV_per_GPa": {"HSE06": 16, "DD-r²SCAN": 17, "r²SCAN": 16}}], "agreement_of_the_methods": "Each of the defect's volumes and slopes has 3 methods. Of the 19 that aren't close to zero, they agree on every sign, and their range is a median 5% of the largest size. They agree on the order of the charges' volumes.", "series_in_HSE06": {"hydrostatic_pressure": {"volume_change_%": [-1.5, 0.0, 1.5], "pressure_GPa": [3.96, 0.0, -3.74], "band_gap_eV": [5.837, 5.784, 5.731], "charge_+1": {"change_in_formation_energy_meV": [201, 0, -204], "the_same_at_the_conduction_band_meV": [254, 0, -257], "mean_distance_from_O_to_its_2_nearest_Si_Å": [1.684, 1.692, 1.699], "mean_distance_from_Mg_to_its_3_nearest_N_Å": [1.946, 1.958, 1.97]}, "charge_0": {"change_in_formation_energy_meV": [188, 0, -191], "mean_distance_from_O_to_its_2_nearest_Si_Å": [1.679, 1.687, 1.694], "mean_distance_from_Mg_to_its_3_nearest_N_Å": [1.929, 1.94, 1.952]}, "charge_-1": {"change_in_formation_energy_meV": [178, 0, -182], "mean_distance_from_Mg_to_its_3_nearest_N_Å": [1.916, 1.928, 1.94], "mean_distance_from_O_to_its_2_nearest_Si_Å": [1.673, 1.68, 1.688]}, "(+1/0)_above_the_valence_band_eV": [0.015, 0.028, 0.042], "(0/-1)_between_different_centres_above_the_valence_band_eV": [0.535, 0.545, 0.554]}, "biaxial_strain_on_(0 0 1)": {"strain_%": [-2.0, -1.0, 0.0, 1.0, 2.0], "stress_GPa": [-12.24, -6.02, 0.0, 5.8, 11.34], "volume_change_per_unit_strain": 1.59, "band_gap_eV": [5.433, 5.61, 5.784, 5.918, 5.763], "rise_of_the_valence_top_beyond_its_mean_slope_meV": [2, 1, 0, 1, 4], "charge_+1": {"change_in_formation_energy_meV": [431, 229, 0, -251, -520], "the_same_at_the_conduction_band_meV": [80, 55, 0, -117, -541], "mean_distance_from_O_to_its_2_nearest_Si_Å": [1.674, 1.683, 1.692, 1.701, 1.71], "mean_distance_from_Mg_to_its_3_nearest_N_Å": [1.937, 1.947, 1.958, 1.97, 1.982]}, "charge_0": {"change_in_formation_energy_meV": [398, 212, 0, -235, -491], "mean_distance_from_O_to_its_2_nearest_Si_Å": [1.669, 1.678, 1.687, 1.695, 1.704], "mean_distance_from_Mg_to_its_3_nearest_N_Å": [1.92, 1.93, 1.94, 1.951, 1.964]}, "charge_-1": {"change_in_formation_energy_meV": [226, 124, 0, -145, -310], "mean_distance_from_Mg_to_its_3_nearest_N_Å": [1.908, 1.918, 1.928, 1.939, 1.95], "mean_distance_from_O_to_its_2_nearest_Si_Å": [1.659, 1.669, 1.68, 1.692, 1.703]}, "(+1/0)_above_the_valence_band_eV": [-0.004, 0.012, 0.028, 0.045, 0.058], "notes": ["At -2%, (+1/0) lies in the valence band, so the charge +1 isn't stable in the gap there, though the supercell holds it."], "(0/-1)_between_different_centres_above_the_valence_band_eV": [0.373, 0.457, 0.545, 0.635, 0.726]}, "uniaxial_stress_along_[1 0 0]_unless_another_is_named": {"strain_%": [-1.0, 0.0, 1.0], "stress_GPa": [-3.38, 0.0, 3.43], "volume_change_per_unit_strain": 0.46, "band_gap_eV": [5.732, 5.784, 5.831], "charge_+1": {"direction": ["[1 0 0]", null, "[0 1 0]"], "change_in_formation_energy_meV": [34, 0, -127], "the_same_at_the_conduction_band_meV": [-17, 0, -80], "mean_distance_from_O_to_its_2_nearest_Si_Å": [1.692, 1.692, 1.696], "mean_distance_from_Mg_to_its_3_nearest_N_Å": [1.956, 1.958, 1.964]}, "charge_0": {"direction": ["[1 1 0]", null, "[0 1 0]"], "change_in_formation_energy_meV": [49, 0, -84], "mean_distance_from_O_to_its_2_nearest_Si_Å": [1.682, 1.687, 1.69], "mean_distance_from_Mg_to_its_3_nearest_N_Å": [1.937, 1.94, 1.944]}, "charge_-1": {"direction": ["[1 0 0]", null, "[0 1 0]"], "change_in_formation_energy_meV": [-9, 0, -89], "mean_distance_from_Mg_to_its_3_nearest_N_Å": [1.926, 1.928, 1.934], "mean_distance_from_O_to_its_2_nearest_Si_Å": [1.677, 1.68, 1.682]}, "(+1/0)_above_the_valence_band_eV": [0.043, 0.028, 0.071], "(0/-1)_between_different_centres_above_the_valence_band_eV": [0.488, 0.545, 0.54]}}, "run_times": ["HSE06 relaxation and search for lower states of the perfect supercell, in the DFT code (168 atoms): 25 s on one H200.", "HSE06 relaxation and search for lower states, in the DFT code, 3 runs (168 atoms): 28 to 31 s each on one H100.", "HSE06 relaxations and searches for lower states under strain of the perfect supercell, in the DFT code, 4 runs (168 atoms): 36 to 72 s each on one H200.", "HSE06 relaxations and searches for lower states under strain, in the DFT code, 3 runs (168 atoms): 165 to 306 s each on one H100.", "HSE06 relaxations and searches for lower states under strain of the perfect supercell, in the DFT code (168 atoms): 38 s on one H100.", "DD-r²SCAN relaxation and search for lower states of the perfect supercell, in the DFT code (168 atoms): 33 s on one H100.", "DD-r²SCAN relaxation and search for lower states, in the DFT code, 3 runs (168 atoms): 36 to 51 s each on one H100.", "r²SCAN relaxation and search for lower states of the perfect supercell, in the DFT code (168 atoms): 95 s on 8 vCPUs (AMD EPYC).", "r²SCAN relaxation and search for lower states, in the DFT code, 3 runs (168 atoms): 137 to 455 s each on 8 vCPUs (Intel Xeon)."]}